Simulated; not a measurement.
{"series": "Diffusion of Pd along the Σ5 (310)[001] symmetric tilt boundary of metals", "what_changes": "the host", "about": "These values are gathered from the members' own records, and the series may have further members that aren't given here. A pair of members is compared in the methods that have both. The methods disagree on it if two put it in opposite orders, each by more than any stated margin, and it's otherwise too close to tell if one is within that margin. Signs are counted likewise. A percentage is null where the mean size is within the margin. Agreement between methods doesn't show that they're right.", "quantities": [{"quantity": "activation energy in the easiest direction, in eV", "methods_and_checks": ["r²SCAN forms and saddles in the DFT code, from a learned potential's search, with the other methods as single points on those structures, scaled to their own lattices. They're at 0 K, with one defect in a small periodic cell. Each activation energy counts from the lowest state in its own cell, so a boundary that binds the mover can have a higher one than the crystal and still carry more. H, B, C, N and O were made to travel only as interstitials. This sort missed its lab check, of activation energies in metals. Differences between guests in one metal were off by 0.41 eV, or 148% of their measured size. Differences between metals' self-diffusion were off by 0.50 eV, or 54% of their measured size. Most guests' measurements are of the triple product, which includes segregation, and were compared with the route's top over the guest in the perfect crystal. The median of three of our higher-energy boundaries stood for a polycrystal. Each was taken in its easiest direction, though a real polycrystal needs the harder ones too."], "members": [{"member": "Cu (fcc)", "r²SCAN": 1.4, "PBEsol": 1.45, "RPBE": 1.2}, {"member": "Mo (bcc)", "note": "For Pd as an interstitial, or on a site beside an interstitial Mo atom, at the boundary: at its highest point in either direction the two sides have sheared by 0.6 Å, which one defect couldn't do to a wide boundary, so that barrier may depend on the cell's width.", "r²SCAN": 2.41, "PBEsol": 2.3, "RPBE": 2.29}, {"member": "Rh (fcc)", "note": "For Pd as an interstitial, or on a site beside an interstitial Rh atom, at the boundary: its highest hop along [001] moves 7 atoms at once, by 9.8 Å in all, in a cell only 9.7 Å wide, so its barrier may depend on that width.", "r²SCAN": 1.71, "PBEsol": 1.74, "RPBE": 1.55}, {"member": "Ir (fcc)", "note": "For Pd as an interstitial, or on a site beside an interstitial Ir atom, at the boundary: its highest hop along [1-30] moves 4 atoms at once, by 7.5 Å in all, in a cell only 9.8 Å wide, so its barrier may depend on that width.", "r²SCAN": 2.67, "PBEsol": 2.7, "RPBE": 2.45}, {"member": "Au (fcc)", "note": "For Pd as an interstitial, or on a site beside an interstitial Au atom, at the boundary: in this narrow cell it can travel through its periodic image, by a closed row of displaced atoms or by leaving a part of itself behind, which is no lone defect's route. Such forms, and the hops whose proposed paths do so, were set aside. For Pd as an interstitial, or on a site beside an interstitial Au atom, at the boundary: at its highest point in either direction the two sides have sheared by 0.5 Å, which one defect couldn't do to a wide boundary, so that barrier may depend on the cell's width.", "r²SCAN": 0.95, "PBEsol": 1.16, "RPBE": 0.78}], "agreement": {"margin": 0.05, "all methods": {"on_each_member's_sign": {"agree": 5, "disagree": 0}, "on_each_pair's_order": {"agree": 10, "disagree": 0}}, "PBEsol against r²SCAN": {"on_each_member's_sign": {"agree": 5, "disagree": 0}, "on_each_pair's_order": {"agree": 10, "disagree": 0}, "mean_difference": 0.042, "mean_absolute_difference_as_percent_of_the_mean_size": 4.7, "mean_absolute_difference_in_changes_between_members_as_percent_of_their_mean_size": 14.8}, "RPBE against r²SCAN": {"on_each_member's_sign": {"agree": 5, "disagree": 0}, "on_each_pair's_order": {"agree": 10, "disagree": 0}, "mean_difference": -0.174, "mean_absolute_difference_as_percent_of_the_mean_size": 9.5, "mean_absolute_difference_in_changes_between_members_as_percent_of_their_mean_size": 5.4}}}, {"quantity": "segregation energy of the lowest state, in eV (negative where it's bound)", "methods_and_checks": ["r²SCAN forms and saddles in the DFT code, from a learned potential's search, with the other methods as single points on those structures, scaled to their own lattices. They're at 0 K, with one defect in a small periodic cell. Each activation energy counts from the lowest state in its own cell, so a boundary that binds the mover can have a higher one than the crystal and still carry more. H, B, C, N and O were made to travel only as interstitials. This sort missed its lab check, of activation energies in metals. Differences between guests in one metal were off by 0.41 eV, or 148% of their measured size. Differences between metals' self-diffusion were off by 0.50 eV, or 54% of their measured size. Most guests' measurements are of the triple product, which includes segregation, and were compared with the route's top over the guest in the perfect crystal. The median of three of our higher-energy boundaries stood for a polycrystal. Each was taken in its easiest direction, though a real polycrystal needs the harder ones too."], "members": [{"member": "Cu (fcc)", "r²SCAN": -0.47, "PBEsol": -0.46, "RPBE": -0.34}, {"member": "Mo (bcc)", "note": "For Pd as an interstitial, or on a site beside an interstitial Mo atom, at the boundary: at its highest point in either direction the two sides have sheared by 0.6 Å, which one defect couldn't do to a wide boundary, so that barrier may depend on the cell's width.", "r²SCAN": -0.82, "PBEsol": -0.78, "RPBE": -0.77}, {"member": "Rh (fcc)", "note": "For Pd as an interstitial, or on a site beside an interstitial Rh atom, at the boundary: its highest hop along [001] moves 7 atoms at once, by 9.8 Å in all, in a cell only 9.7 Å wide, so its barrier may depend on that width.", "r²SCAN": -0.38, "PBEsol": -0.36, "RPBE": -0.36}, {"member": "Ir (fcc)", "note": "For Pd as an interstitial, or on a site beside an interstitial Ir atom, at the boundary: its highest hop along [1-30] moves 4 atoms at once, by 7.5 Å in all, in a cell only 9.8 Å wide, so its barrier may depend on that width.", "r²SCAN": -0.62, "PBEsol": -0.56, "RPBE": -0.59}, {"member": "Au (fcc)", "note": "For Pd as an interstitial, or on a site beside an interstitial Au atom, at the boundary: in this narrow cell it can travel through its periodic image, by a closed row of displaced atoms or by leaving a part of itself behind, which is no lone defect's route. Such forms, and the hops whose proposed paths do so, were set aside. For Pd as an interstitial, or on a site beside an interstitial Au atom, at the boundary: at its highest point in either direction the two sides have sheared by 0.5 Å, which one defect couldn't do to a wide boundary, so that barrier may depend on the cell's width.", "r²SCAN": 0.04, "PBEsol": 0.03, "RPBE": 0.03}], "agreement": {"margin": 0.05, "all methods": {"on_each_member's_sign": {"agree": 4, "disagree": 0, "too_close_to_tell": 1}, "on_each_pair's_order": {"agree": 9, "disagree": 0, "too_close_to_tell": 1}}, "PBEsol against r²SCAN": {"on_each_member's_sign": {"agree": 4, "disagree": 0, "too_close_to_tell": 1}, "on_each_pair's_order": {"agree": 10, "disagree": 0}, "mean_difference": 0.024, "mean_absolute_difference_as_percent_of_the_mean_size": 6.0, "mean_absolute_difference_in_changes_between_members_as_percent_of_their_mean_size": 8.7}, "RPBE against r²SCAN": {"on_each_member's_sign": {"agree": 4, "disagree": 0, "too_close_to_tell": 1}, "on_each_pair's_order": {"agree": 9, "disagree": 0, "too_close_to_tell": 1}, "mean_difference": 0.044, "mean_absolute_difference_as_percent_of_the_mean_size": 10.3, "mean_absolute_difference_in_changes_between_members_as_percent_of_their_mean_size": 15.8}}}, {"quantity": "activation energy in the easiest direction less the perfect crystal's, in eV", "methods_and_checks": ["r²SCAN forms and saddles in the DFT code, from a learned potential's search, with the other methods as single points on those structures, scaled to their own lattices. They're at 0 K, with one defect in a small periodic cell. Each activation energy counts from the lowest state in its own cell, so a boundary that binds the mover can have a higher one than the crystal and still carry more. H, B, C, N and O were made to travel only as interstitials. This sort missed its lab check, of activation energies in metals. Differences between guests in one metal were off by 0.41 eV, or 148% of their measured size. Differences between metals' self-diffusion were off by 0.50 eV, or 54% of their measured size. Most guests' measurements are of the triple product, which includes segregation, and were compared with the route's top over the guest in the perfect crystal. The median of three of our higher-energy boundaries stood for a polycrystal. Each was taken in its easiest direction, though a real polycrystal needs the harder ones too."], "members": [{"member": "Cu (fcc)", "r²SCAN": -0.66, "PBEsol": -0.76, "RPBE": -0.62}, {"member": "Mo (bcc)", "note": "For Pd as an interstitial, or on a site beside an interstitial Mo atom, at the boundary: at its highest point in either direction the two sides have sheared by 0.6 Å, which one defect couldn't do to a wide boundary, so that barrier may depend on the cell's width.", "r²SCAN": -1.52, "PBEsol": -1.44, "RPBE": -1.18}, {"member": "Rh (fcc)", "note": "For Pd as an interstitial, or on a site beside an interstitial Rh atom, at the boundary: its highest hop along [001] moves 7 atoms at once, by 9.8 Å in all, in a cell only 9.7 Å wide, so its barrier may depend on that width.", "r²SCAN": -1.85, "PBEsol": -2.2, "RPBE": -1.76}, {"member": "Ir (fcc)", "note": "For Pd as an interstitial, or on a site beside an interstitial Ir atom, at the boundary: its highest hop along [1-30] moves 4 atoms at once, by 7.5 Å in all, in a cell only 9.8 Å wide, so its barrier may depend on that width.", "r²SCAN": -1.5, "PBEsol": -1.84, "RPBE": -1.46}, {"member": "Au (fcc)", "note": "For Pd as an interstitial, or on a site beside an interstitial Au atom, at the boundary: in this narrow cell it can travel through its periodic image, by a closed row of displaced atoms or by leaving a part of itself behind, which is no lone defect's route. Such forms, and the hops whose proposed paths do so, were set aside. For Pd as an interstitial, or on a site beside an interstitial Au atom, at the boundary: at its highest point in either direction the two sides have sheared by 0.5 Å, which one defect couldn't do to a wide boundary, so that barrier may depend on the cell's width.", "r²SCAN": -0.44, "PBEsol": -0.59, "RPBE": -0.4}], "agreement": {"margin": 0.05, "all methods": {"on_each_member's_sign": {"agree": 5, "disagree": 0}, "on_each_pair's_order": {"agree": 9, "disagree": 0, "too_close_to_tell": 1}}, "PBEsol against r²SCAN": {"on_each_member's_sign": {"agree": 5, "disagree": 0}, "on_each_pair's_order": {"agree": 9, "disagree": 0, "too_close_to_tell": 1}, "mean_difference": -0.172, "mean_absolute_difference_as_percent_of_the_mean_size": 17.1, "mean_absolute_difference_in_changes_between_members_as_percent_of_their_mean_size": 29.9}, "RPBE against r²SCAN": {"on_each_member's_sign": {"agree": 5, "disagree": 0}, "on_each_pair's_order": {"agree": 9, "disagree": 0, "too_close_to_tell": 1}, "mean_difference": 0.11, "mean_absolute_difference_as_percent_of_the_mean_size": 9.2, "mean_absolute_difference_in_changes_between_members_as_percent_of_their_mean_size": 17.7}}}, {"quantity": "activation energy of that mover's dilute flux in the easiest direction less the perfect crystal's, in eV (with the segregation energy counted)", "methods_and_checks": ["r²SCAN forms and saddles in the DFT code, from a learned potential's search, with the other methods as single points on those structures, scaled to their own lattices. They're at 0 K, with one defect in a small periodic cell. Each activation energy counts from the lowest state in its own cell, so a boundary that binds the mover can have a higher one than the crystal and still carry more. H, B, C, N and O were made to travel only as interstitials. This sort missed its lab check, of activation energies in metals. Differences between guests in one metal were off by 0.41 eV, or 148% of their measured size. Differences between metals' self-diffusion were off by 0.50 eV, or 54% of their measured size. Most guests' measurements are of the triple product, which includes segregation, and were compared with the route's top over the guest in the perfect crystal. The median of three of our higher-energy boundaries stood for a polycrystal. Each was taken in its easiest direction, though a real polycrystal needs the harder ones too."], "members": [{"member": "Cu (fcc)", "r²SCAN": -1.14, "PBEsol": -1.22, "RPBE": -0.96}, {"member": "Mo (bcc)", "note": "For Pd as an interstitial, or on a site beside an interstitial Mo atom, at the boundary: at its highest point in either direction the two sides have sheared by 0.6 Å, which one defect couldn't do to a wide boundary, so that barrier may depend on the cell's width.", "r²SCAN": -2.35, "PBEsol": -2.21, "RPBE": -1.95}, {"member": "Rh (fcc)", "note": "For Pd as an interstitial, or on a site beside an interstitial Rh atom, at the boundary: its highest hop along [001] moves 7 atoms at once, by 9.8 Å in all, in a cell only 9.7 Å wide, so its barrier may depend on that width.", "r²SCAN": -2.23, "PBEsol": -2.56, "RPBE": -2.11}, {"member": "Ir (fcc)", "note": "For Pd as an interstitial, or on a site beside an interstitial Ir atom, at the boundary: its highest hop along [1-30] moves 4 atoms at once, by 7.5 Å in all, in a cell only 9.8 Å wide, so its barrier may depend on that width.", "r²SCAN": -2.12, "PBEsol": -2.41, "RPBE": -2.05}, {"member": "Au (fcc)", "note": "For Pd as an interstitial, or on a site beside an interstitial Au atom, at the boundary: in this narrow cell it can travel through its periodic image, by a closed row of displaced atoms or by leaving a part of itself behind, which is no lone defect's route. Such forms, and the hops whose proposed paths do so, were set aside. For Pd as an interstitial, or on a site beside an interstitial Au atom, at the boundary: at its highest point in either direction the two sides have sheared by 0.5 Å, which one defect couldn't do to a wide boundary, so that barrier may depend on the cell's width.", "r²SCAN": -0.39, "PBEsol": -0.57, "RPBE": -0.37}], "agreement": {"margin": 0.05, "all methods": {"on_each_member's_sign": {"agree": 5, "disagree": 0}, "on_each_pair's_order": {"agree": 8, "disagree": 2}}, "PBEsol against r²SCAN": {"on_each_member's_sign": {"agree": 5, "disagree": 0}, "on_each_pair's_order": {"agree": 8, "disagree": 2}, "mean_difference": -0.148, "mean_absolute_difference_as_percent_of_the_mean_size": 12.4, "mean_absolute_difference_in_changes_between_members_as_percent_of_their_mean_size": 23.0}, "RPBE against r²SCAN": {"on_each_member's_sign": {"agree": 5, "disagree": 0}, "on_each_pair's_order": {"agree": 8, "disagree": 2}, "mean_difference": 0.158, "mean_absolute_difference_as_percent_of_the_mean_size": 9.6, "mean_absolute_difference_in_changes_between_members_as_percent_of_their_mean_size": 17.4}}}]}